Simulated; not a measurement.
{"formula": "CuMnCr4Se8", "space_group": "F-43m", "property": "Bader charges", "method": {"name": "r²SCAN, with Bader's analysis of the density", "program": "our DFT code", "known_error": "In our tests on over 100 crystals, our DFT code's and VASP's mean charges of an element differed by 0.01 e in the median, and by about 0.3 e at most, in perchlorates, where our DFT code's match a calculation with all the electrons."}, "notes": ["Sites are numbered by element in the order of the structure's list, and are given only where an element's atoms differ by 0.05 e or more.", "A Bader charge is not an oxidation state: in a salt it's usually smaller, and in an alloy it also counts how the atoms share the space.", "Our own script averages the atoms' charges, and gives any maximum of the density on a bond between two like atoms of a non-metal or metalloid to those atoms.", "Electrons between the atoms, as in an electride, count as an atom's unless the density has a maximum there.", "The remaining notes are on the crystal's structure and ground state.", "Without a U, r²SCAN can turn an insulating sulfide or selenide with moments into a metal, as r²SCAN did GaV₄S₈ in our tests, though most such metals had no gap in HSE06 either.", "r²SCAN can give a metal moments that are too large, or that the real one lacks, and can choose the wrong order."], "caution": "The crystal's structure or ground state is in some doubt; see the notes after the results.", "values": {"mean_charges_e": {"Cu": 0.5, "Mn": 1.15, "Cr": 1.25, "Se": -0.83}, "charges_of_unlike_sites_e": {"Se1": -0.87, "Se2": -0.79}, "mean_basin_volumes_Å3": {"Cu": 15.4, "Mn": 14.7, "Cr": 10.7, "Se": 27.2}}, "structure": {"cell": {"a": 10.514}, "sites": [["Cu", "4a", 0, 0, 0], ["Mn", "4c", 0.25, 0.25, 0.25], ["Cr", "16e", 0.6271, 0.6271, 0.6271], ["Se", "16e", 0.3851, 0.3851, 0.3851], ["Se", "16e", 0.8675, 0.8675, 0.8675]], "relaxed_in": "r²SCAN", "starting_structure": "a guess, made by putting other elements into another crystal's structure, and relaxing or resizing it with learned potentials"}, "ground_state": {"method": "r²SCAN", "program": "our DFT code", "energy_above_hull_meV_per_atom": 1, "magnetic_order": "ferromagnetic"}, "notes_on_the_results": {"notes": ["The remaining notes are on the crystal's structure and ground state.", "The Mn ions lie on a symmetry axis and, by a rough count from the net moment, may have their d level partly filled, and no run started from a Jahn–Teller distortion that alternates from ion to ion. So r²SCAN could have missed a gap that needs such a distortion, or an order of the orbitals or charges.", "The ground state's Fermi level lies about 0.5 eV below a gap of about 0.5 eV, with 1 hole between them for every 14 atoms."]}, "run_times": {"this_property": ["Our DFT code, r²SCAN single point with Bader charges (14 atoms, 7×7×7 k-mesh, spin-polarised): 53 s on 16 vCPUs (AMD EPYC)."]}}